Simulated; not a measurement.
{"formula": "Y6NiPd", "space_group": "Pmc2_1", "property": "magnetic ground state among collinear orders", "method": {"name": "r²SCAN", "program": "dft", "known_error": "On metals of V to Ni other than oxides and halides in our tests, it told rightly whether a magnet has a net moment or is an antiferromagnet in 82 of 96, made strong magnets' net moments 14% too large on average, and gave moments to 13 of 22 that have no magnetic order. Its competing phases and elements may have used any of our builds. Put on one zero, their energies agreed within 0.13 meV per atom in nine of ten, but about one magnetic run in fifty ended in another state."}, "notes": ["The moments are spins alone, and a site's is that within a sphere whose radius is about 0.4 of its atom's shortest bond.", "A label such as Y1 counts that element's sites, in the structure's order.", "The polarisation is averaged over about 0.1 eV."], "caution": "Some of these results are doubtful; see the notes after them.", "values": {"magnetic_order": "ferromagnetic", "kind_of_order_is_decided_in_this_method": true, "net_moment_μB_per_formula_unit": 1.48, "magnetisation_T": 0.079, "site_moments_μB": {"Y1": 0.05, "Y2": 0.09, "Y3": 0.05, "Y4": 0.09, "Ni": 0.08, "Pd": 0.04}, "spin_polarisation_at_fermi_level_percent": 14, "list_of_orders": [{"order": "parallel spins", "energy_meV_per_magnetic_atom": 0}, {"order": "no moments", "energy_meV_per_magnetic_atom": 16.2}]}, "structure": {"cell": {"a": 9.878, "b": 6.385, "c": 6.971}, "sites": [["Y", "2a", 0, 0.1044, 0], ["Y", "2b", 0.5, 0.3886, 0.0671], ["Y", "4c", 0.1781, 0.4316, 0.3653], ["Y", "4c", 0.3091, 0.0735, 0.7097], ["Ni", "2a", 0, 0.3041, 0.6539], ["Pd", "2b", 0.5, 0.1865, 0.422]], "relaxed_in": "r²SCAN", "starting_structure": "a guess, made by putting other elements into another crystal's structure, and relaxing or resizing it with learned potentials"}, "ground_state": {"method": "r²SCAN", "program": "dft", "energy_above_hull_meV_per_atom": 0}, "notes_on_the_results": {"notes": ["By their coarse meshes of k-points, the list's energies can be several meV off.", "DFT often gives a metal weak moments that the real one lacks, so this one's may not be real.", "This is the lowest state found from 11 collinear starts. The list's distances and energies, per Y or Ni atom, are from rougher runs with fewer k-points, on the structure relaxed from parallel spins. With the two compared states relaxed and with the full k-points, the best other state lies 12.7 meV per Y or Ni atom higher."]}}